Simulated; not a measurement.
{"series": "Thermal ALD on RuAl(110) from Ru(EtCp)2", "what_changes": "the co-reactant", "about": "These values are gathered from the members' own records, and the series may have further members that aren't given here. A pair of members is compared in the methods that have both. The methods disagree on it if two put it in opposite orders, each by more than any stated margin, and it's otherwise too close to tell if one is within that margin. Signs are counted likewise. A percentage is null where the mean size is within the margin. Agreement between methods doesn't show that they're right.", "quantities": [{"quantity": "the width of the film's window of self-limited growth up to 400 °C, in K (25 for each temperature in it)", "methods_and_checks": ["Our own mean-field simulations of thermal ALD on one face of the film, every 25 °C from 50 to 650 °C, with rate constants from plane-wave DFT: rev-vdW-DF2's structures and vibrations, and each functional's single points. Doses are 10 Pa of the precursor for 2 s and 100 Pa of each co-reactant for 10 s. optB88-vdW is close kin to rev-vdW-DF2, and RPBE has no dispersion, which can give a molecule a false barrier to landing. The model has only the film's own surface and buries free carbon only where a quantity says so, so it can miss the decomposition that ends a real window. It assumes that by-products never return, so that an uphill cycle can run, that a dose of Si or B limits itself, and that just one layer of a compound film can react in a cycle, and mixes freely. It also assumes that H and a co-reactant's own species don't crowd the precursor's, though in DFT's layers they do. Many windows rest on that, so a note gives rev-vdW-DF2's value with shared crowding where it differs. Each cycle has its own list of steps, whose choice can change a carbon-bearing precursor's growth hundreds of times, and decide whether there is any. A full layer can jam, since a step's products need their whole size in it, which can give a false lack of growth. Growth can be very sensitive to those sizes: making one residue 7% smaller cut one cycle's a hundredfold, and giving fragments that differ only in H their own sizes, in place of one, moved some onsets by over 200 K, in several functionals alike. Growth counts as the film's where it's near its composition, the precursor doesn't go on depositing with its residues, and no one foreign solid stays favoured, with over one atom a nm² of its foreign elements on the face, through all the doses (in unlimited growth, the precursor's) of the last cycle, or of most of the last ones where they swing. One usually is after some dose, so a real film may be impure. Growth doesn't count as self-limited where a longer dose of the precursor, or of a co-reactant with Al or Zn, was found to raise the deposit steeply, to several layers. All four functionals put every checked deposition from a halide, a carbonyl or RuO4 too far uphill, by about half of its enthalpy's mean size, so a lack of growth, or etching, may be false even where they agree. This model missed our pass mark against published processes (70% of each outcome right, and temperatures within 50 K, better than guessing their median and 75% in order). So did an earlier version, whose cases guided its changes. It ran at its own doses, on flat faces, and is fitted to no case, but wasn't built blind to any. Growth counted, self-limited or not, at any temperature that the paper tried, unless one foreign solid stayed favoured. The figures are rev-vdW-DF2's. Its new cases are too few for a pass. Of 6 processes that grew the metal, it grew it in 3, but all of those are just old cases with one more dose. In 6 that grew an oxide or a nitride, it grew no metal, but nothing else either. For 7 precursors, its temperatures of decomposition were a mean 219 K from the published ones (42% of the absolute temperature; +162 K with its sign), or 120 K (23%; +40 K) if their carbon can become graphite, against 85 K for guessing their median. Many of the published ones are only upper bounds, and one is disputed. On the old cases, which are no test of the changes, it grew the metal in 19 of the 24 that did (RPBE in 4, and rev-vdW-DF2 in 2 if every adsorbate crowds every other), and wrongly in 3 of the 11 that didn't. It was off by 78 K (16%; +58 K) in 18 lowest reported temperatures of growth, against 47 K for guessing, and by 267 K (50%; +255 K) in 8 of decomposition, or 126 K (24%; +37 K) with graphite, against 86 K. Temperatures outside 50 to 650 °C count as those ends, and without graphite 9 of the 15 precursors didn't decompose below 650 °C. Most of the processes that grew the metal burn the ligands of Ru, Rh or Ir, and none confirms the model's growth from a chloride, or of a silicide or an aluminide. The model also missed our pass mark on published processes for Co, Cu, Ni, Pt, W and four nitrides, with no silicide or aluminide among them. They were listed beforehand, but the model was then changed after runs on closely related cycles, and a few weren't calculated. In rev-vdW-DF2 it grew the metal in 13 of 15 that did (7 if every adsorbate crowds every other, and 4 in RPBE), though two of those were only a Cu precursor's own decomposition. The count stayed at 13 until more of nitrogen's steps were added, which made it 14, but that came after these results had been seen, so the gain is no test. It grew the metal in just 2 of 12 more that had been set aside as poorer tests. It grew a conducting nitride in 2 of 10 that did, and only from 450 °C. Of 28 that gave an oxide, another nitride or nothing, it wrongly grew the conductor in 11 (4 with that crowding), and nothing in 14. With O₂ or O₃ as the only co-reactant, all 12 processes of Co, Cu, Ni and W really gave oxides, but it gave the metal in 7. It was off by a mean 122 K (23% of the absolute temperature; +89 K with its sign) in 11 lowest reported temperatures of growth, most of all on the nitrides, against 79 K for guessing their median. In 11 temperatures of decomposition, many only bounds and none on Cu or Ni, it was off by 264 K (51%; +264 K), or 135 K (26%; +84 K) with graphite, against 66 K. Those figures count as 650 °C the 2 that didn't grow below that, and the 7 that didn't decompose (1 with graphite)."], "members": [{"member": "Al(C2H5)3", "note": "The precursor's carbon has no sink in the model's main runs, so any that stays shuts the face, and limits the growth by assumption. A lack of deposition by the precursor alone, or a window's upper end, is therefore no sign that it's stable. In the other limit, if its carbon can also become graphite with no barrier, which may be too easy, the precursor alone first goes on depositing at 225 °C in rev-vdW-DF2. Only bare C atoms and chains become graphite, so any other fragments can jam the face, and delay that by over 100 K.", "rev-vdW-DF2": 0.0, "r²SCAN+rVV10": 0.0, "optB88-vdW": 0.0, "RPBE": 0.0}, {"member": "Al(CH3)2Cl and then H2", "note": "The precursor's carbon has no sink in the model's main runs, so any that stays shuts the face, and limits the growth by assumption. A lack of deposition by the precursor alone, or a window's upper end, is therefore no sign that it's stable. In the other limit, if its carbon can also become graphite with no barrier, which may be too easy, the precursor alone first goes on depositing at 225 °C in rev-vdW-DF2. Only bare C atoms and chains become graphite, so any other fragments can jam the face, and delay that by over 100 K. ", "rev-vdW-DF2": 0.0, "r²SCAN+rVV10": 0.0, "optB88-vdW": 0.0, "RPBE": 0.0}, {"member": "Al(CH3)3", "note": "The precursor's carbon has no sink in the model's main runs, so any that stays shuts the face, and limits the growth by assumption. A lack of deposition by the precursor alone, or a window's upper end, is therefore no sign that it's stable. In the other limit, if its carbon can also become graphite with no barrier, which may be too easy, the precursor alone first goes on depositing at 225 °C in rev-vdW-DF2. Only bare C atoms and chains become graphite, so any other fragments can jam the face, and delay that by over 100 K.", "rev-vdW-DF2": 0.0, "r²SCAN+rVV10": 0.0, "optB88-vdW": 0.0, "RPBE": 0.0}, {"member": "Al(CH3)3 and then H2", "note": "The precursor's carbon has no sink in the model's main runs, so any that stays shuts the face, and limits the growth by assumption. A lack of deposition by the precursor alone, or a window's upper end, is therefore no sign that it's stable. In the other limit, if its carbon can also become graphite with no barrier, which may be too easy, the precursor alone first goes on depositing at 225 °C in rev-vdW-DF2. Only bare C atoms and chains become graphite, so any other fragments can jam the face, and delay that by over 100 K.", "rev-vdW-DF2": 0.0, "r²SCAN+rVV10": 0.0, "optB88-vdW": 0.0, "RPBE": 0.0}, {"member": "Al(CH3CH(CH2)CH3)3", "note": "The precursor's carbon has no sink in the model's main runs, so any that stays shuts the face, and limits the growth by assumption. A lack of deposition by the precursor alone, or a window's upper end, is therefore no sign that it's stable. In the other limit, if its carbon can also become graphite with no barrier, which may be too easy, the precursor alone first goes on depositing at 225 °C in rev-vdW-DF2. Only bare C atoms and chains become graphite, so any other fragments can jam the face, and delay that by over 100 K.", "rev-vdW-DF2": 0.0, "r²SCAN+rVV10": 0.0, "optB88-vdW": 0.0, "RPBE": 0.0}, {"member": "Al(N(CH3)2)3 and then H2", "note": "The precursor's carbon has no sink in the model's main runs, so any that stays shuts the face, and limits the growth by assumption. A lack of deposition by the precursor alone, or a window's upper end, is therefore no sign that it's stable. In the other limit, if its carbon can also become graphite with no barrier, which may be too easy, the precursor alone first goes on depositing at 225 °C in rev-vdW-DF2. Only bare C atoms and chains become graphite, so any other fragments can jam the face, and delay that by over 100 K. At 275 to 300 °C in optB88-vdW the cycles don't settle, but swing, and their mean is given. Such swings need the model's uniform layer, and may not be real.", "rev-vdW-DF2": 0.0, "r²SCAN+rVV10": 0.0, "optB88-vdW": 0.0, "RPBE": 0.0}, {"member": "AlCl3 and then H2", "note": "With shared crowding, 0 K. The precursor's own deposition leaves 0 K of rev-vdW-DF2's window if its carbon can also become graphite with no barrier. At 400 °C rev-vdW-DF2 favours solid C after Ru(EtCp)2, by 0.56 eV an atom; and C after AlCl3, by 0.56 eV an atom. The model keeps such atoms on top, for another dose to remove, so a real film may be less pure, or that solid. The precursor's carbon has no sink in the model's main runs, so any that stays shuts the face, and limits the growth by assumption. A lack of deposition by the precursor alone, or a window's upper end, is therefore no sign that it's stable. In the other limit, if its carbon can also become graphite with no barrier, which may be too easy, the precursor alone first goes on depositing at 225 °C in rev-vdW-DF2. Only bare C atoms and chains become graphite, so any other fragments can jam the face, and delay that by over 100 K. At 225 to 275 °C in rev-vdW-DF2; 225 to 300 °C in optB88-vdW the cycles don't settle, but swing, and their mean is given. Such swings need the model's uniform layer, and may not be real.", "rev-vdW-DF2": 25.0, "r²SCAN+rVV10": 0.0, "optB88-vdW": 25.0, "RPBE": 0.0}, {"member": "AlH(CH3)2", "note": "The precursor's carbon has no sink in the model's main runs, so any that stays shuts the face, and limits the growth by assumption. A lack of deposition by the precursor alone, or a window's upper end, is therefore no sign that it's stable. In the other limit, if its carbon can also become graphite with no barrier, which may be too easy, the precursor alone first goes on depositing at 225 °C in rev-vdW-DF2. Only bare C atoms and chains become graphite, so any other fragments can jam the face, and delay that by over 100 K.", "rev-vdW-DF2": 0.0, "r²SCAN+rVV10": 0.0, "optB88-vdW": 0.0, "RPBE": 0.0}, {"member": "AlH3(N(CH3)3)", "note": "The precursor's carbon has no sink in the model's main runs, so any that stays shuts the face, and limits the growth by assumption. A lack of deposition by the precursor alone, or a window's upper end, is therefore no sign that it's stable. In the other limit, if its carbon can also become graphite with no barrier, which may be too easy, the precursor alone first goes on depositing at 225 °C in rev-vdW-DF2. Only bare C atoms and chains become graphite, so any other fragments can jam the face, and delay that by over 100 K.", "rev-vdW-DF2": 0.0, "r²SCAN+rVV10": 0.0, "optB88-vdW": 0.0, "RPBE": 0.0}], "agreement": {"margin": 25.0, "all methods but RPBE": {"on_each_member's_sign": {"agree": 0, "disagree": 0, "too_close_to_tell": 9}, "on_each_pair's_order": {"agree": 0, "disagree": 0, "too_close_to_tell": 36}}, "all methods": {"on_each_member's_sign": {"agree": 0, "disagree": 0, "too_close_to_tell": 9}, "on_each_pair's_order": {"agree": 0, "disagree": 0, "too_close_to_tell": 36}}, "r²SCAN+rVV10 against rev-vdW-DF2": {"on_each_member's_sign": {"agree": 0, "disagree": 0, "too_close_to_tell": 9}, "on_each_pair's_order": {"agree": 0, "disagree": 0, "too_close_to_tell": 36}, "mean_difference": -2.78, "mean_absolute_difference_as_percent_of_the_mean_size": null, "mean_absolute_difference_in_changes_between_members_as_percent_of_their_mean_size": null}, "optB88-vdW against rev-vdW-DF2": {"on_each_member's_sign": {"agree": 0, "disagree": 0, "too_close_to_tell": 9}, "on_each_pair's_order": {"agree": 0, "disagree": 0, "too_close_to_tell": 36}, "mean_difference": 0.0, "mean_absolute_difference_as_percent_of_the_mean_size": null, "mean_absolute_difference_in_changes_between_members_as_percent_of_their_mean_size": null}, "RPBE against rev-vdW-DF2": {"on_each_member's_sign": {"agree": 0, "disagree": 0, "too_close_to_tell": 9}, "on_each_pair's_order": {"agree": 0, "disagree": 0, "too_close_to_tell": 36}, "mean_difference": -2.78, "mean_absolute_difference_as_percent_of_the_mean_size": null, "mean_absolute_difference_in_changes_between_members_as_percent_of_their_mean_size": null}}}]}